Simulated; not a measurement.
{"formula": "NaLuCr2O8", "space_group": "I-4m2", "property": "effective masses", "method": {"name": "r²SCAN without spin–orbit coupling or phonons, as the bare bands' conductivity masses, averaged over each edge's carriers at 300 K", "program": "The DFT code and BoltzTraP2 26.3.1", "known_error": "We have no test on bands as narrow as its holes', whose masses depend strongly on the functional, and whose real carriers often hop as small polarons, while in our tests the electrons' masses of 12 semiconductors were 8% off HSE06's."}, "notes": ["A carrier's mass is the harmonic mean over directions.", "The distance to the next band is the least at one k-point, among the states within 0.1 eV of the edge.", "r²SCAN puts lutetium's filled 4f level too high, so it may form the valence top here or mix into it, where a real crystal's doesn't.", "The remaining notes are on the crystal's structure and ground state.", "The gap in r²SCAN is typically 20 to 30% too narrow, by our tests."], "structure": {"cell": {"a": 7.074, "c": 6.111}, "sites": [["Na", "2a", 0, 0, 0], ["Lu", "2c", 0, 0.5, 0.25], ["Cr", "2b", 0, 0, 0.5], ["Cr", "2d", 0, 0.5, 0.75], ["O", "8i", 0.1888, 0, 0.6557], ["O", "8i", 0.3209, 0, 0.0799]], "relaxed_in": "r²SCAN", "starting_structure": "a guess, made by putting other elements into another crystal's structure, and relaxing or resizing it with learned potentials"}, "values": {"electron_mass_mₑ": 1.3, "electron_masses_by_direction_mₑ": {"in the ab plane": 1.3, "along c": 1.2}, "electron_density_of_states_mass_mₑ": 1.2, "effective_density_of_conduction_states_at_300_K_per_cm3": 3.3e+19, "conduction_bottom_at": "Γ", "distance_to_the_next_conduction_band_eV": 0.35, "hole_mass_mₑ": 5.3, "hole_masses_by_direction_mₑ": {"in the ab plane": 4.3, "along c": 10}, "hole_density_of_states_mass_mₑ": 6.5, "effective_density_of_valence_states_at_300_K_per_cm3": 4.1e+20, "valence_top_at": "Γ", "distance_to_the_next_valence_band_eV": 0.07}, "ground_state": {"method": "r²SCAN", "program": "dft", "energy_above_hull_meV_per_atom": 0, "magnetic_order": "none"}, "run_times": {"this_property": ["r²SCAN single point with band energies, 2 runs (12 atoms, 4×4×4 k-mesh): 7 s (bands at 40 k-points) and 15 s (bands at 32 k-points) on 4 vCPUs.", "r²SCAN single point with band energies, 3 runs (12 atoms, 4×4×4 k-mesh): from 9 s to 18 s (both of those: bands at 320 k-points) on 16 vCPUs, summing to 44 s.", "BoltzTraP2, band interpolation and Boltzmann transport (12 atoms, 6 bands, 236 irreducible k-points): 6 s on 4 vCPUs (AMD EPYC).", "Together these used 14 vCPU-minutes."]}}